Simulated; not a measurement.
{"material": "P4/mmm FePd(100) on P6/mmm Li₃N(10-10)", "family": "metals on semiconductors and insulators", "design": {"substrate": "Li3N", "film": "FePd", "fit": 1}, "method": "One abrupt interface between two stoichiometric slabs in vacuum, at 0 K, with the film strained to the substrate. Indices are on the axes of each space group's standard setting. Each crystal was relaxed beforehand in r²SCAN+rVV10 in VASP. The learned potential PET-MAD ranked its faces and endings, and with D3 chose the arrangement, and but for magnetic metals and some other magnets set the film's thinning and inner displacements and each slab's far face, which DFT holds as they are. r²SCAN+rVV10 in our DFT code (PAW, 480 eV, dipole correction) relaxed up to 6 Å on each side of the interface, and the same atoms of each slab alone, for up to three pairs of endings. The values are those of the pair with the highest work of separation less the cost of its two cuts, which is the potential's less what the bare slabs gain in DFT. Band edges are those of the unstrained bulk crystals in HSE06, plus any spin–orbit shift from r²SCAN in VASP, lined up by the atoms' potentials in each slab's middle, and followed to the interface along any field there.", "check_against_measurements": {"summary": "The barriers were compared with published measurements on 249 pairs, whatever face was measured and with a pair's two barriers related by its measured gap, and were 0.45 eV off for electrons and 0.53 for holes (root mean square), with the largest misses on wide gaps. Their differences between two substrates under one metal beat predicting none, though for electrons only narrowly without the gaps of over 5 eV, but those between two metals on one substrate didn't: they were 0.44 eV off against 0.38, though 70% of those measured at 0.2 eV or more had the right sign. The works were compared with those of 62 pairs, mostly from liquid drops on ceramics or glass and then raised by 28% (the median by which the solid metals' calculated surface energies exceed their liquids' measured surface tensions), and were 0.76 J/m² too high on average, most of all on nitrides, SiC and diamond, and their differences were worse than predicting none (1.04 against 0.54 J/m²). The dipole is unchecked. Where two metals' barriers were calculated to differ by 0.65 eV or more, the measured difference was typically a third of that, so a ranking of metals is the calculation's, and may not hold in real contacts. The 25 electron barriers that were calculated at 0.6 eV or less, with 1.5 eV or more for holes, were 0.5 eV too low on average. About a fifth of the library was added after this comparison: most of its magnets, ordered alloys and semimetals, every crystal of over 24 atoms, and those with Pr, Nd or a noble gas. Eleven electron barriers with those metals, seven of them Cr's, were then 0.77 eV off, or 0.43 without Cr on BN, which was 2.2 eV too low. Three more were stopped unfinished.", "properties": {"electron barrier": {"bar": "missed, with an error in a change of substrate of 0.63 eV, against a bar of 0.40 and 1.31 for predicting no change", "least_change_taken_as_resolved": "0.65 eV"}, "hole barrier": {"bar": "missed, with an error in a change of substrate of 0.80 eV, against a bar of 0.40 and 1.71 for predicting no change", "least_change_taken_as_resolved": "0.8 eV"}}, "failed": {"a barrier's change between two metals on one substrate": "an error of 0.44 eV, against a bar of 0.40 and 0.38 for predicting no change", "work of separation": "an error in a change of 1.04 J/m², against a bar of 0.45 and 0.54 for predicting no change"}}, "known_limit": "Against measurements of liquid metals on crystals with a gap, this method's works of separation did worse than predicting no change. They are those of ideal, clean faces, and can be many times the measured ones, above all on diamond, SiC and nitrides.", "warnings": ["r²SCAN often makes a magnetic metal's moments too large, as it may FePd's.", "Nothing tests how far the two crystals would react in time, or whether this interface could be grown. Other faces, endings or oxygen contents can give very different values."], "caution": "Some of these results are doubtful; see the notes after them.", "substrate": {"formula": "Li3N", "space_group": "P6/mmm", "lattice_lengths_A": [3.611, 3.611, 3.853], "face": "(10-10)", "cells_in_the_ending": 1, "outer_planes_before_relaxing": "Li, LiN at 1.0 Å, Li at 2.1 Å", "on_the_relaxed_bare_face": "each element's outermost atom lies at a depth of 0.0 Å for Li and 1.1 Å for N", "hse06_gap_eV": 2.01, "r2scan_rvv10_gap_without_spin_orbit_coupling_eV": 1.44, "spin_orbit_coupling_included": false, "bare_ionisation_energy_eV": 3.29, "bare_electron_affinity_eV": 1.29}, "film": {"formula": "FePd", "space_group": "P4/mmm", "lattice_lengths_A": [2.7, 2.7, 3.721], "face": "(100)", "cells_in_the_ending": 1, "outer_planes_before_relaxing": "Fe, Pd at 1.3 Å, Fe at 2.7 Å", "on_the_relaxed_bare_face": "each element's outermost atom lies at a depth of 0.0 Å for Fe and 1.0 Å for Pd", "note": "The lattice lengths are the unstrained crystal's, and the bare levels the strained film's.", "bare_work_function_eV": 4.06}, "fit": "4 cells of FePd(100) on 3 of Li₃N(10-10), with [001] along [0001], in 41.7 Å² and 136 atoms; the film is strained by +3.5% and +0.3% in the plane and −2.1% along its normal", "values": {"electron_barrier_eV": -0.27, "hole_barrier_eV": 2.28, "work_of_separation_J_per_m2": 1.24, "shortest_distance_across_A": 1.9, "interface_dipole_eV": 3.04}, "standard_errors": {"electron_barrier_eV": 0.27, "hole_barrier_eV": 0.27, "interface_dipole_eV": 0.27}, "definitions": {"electron_barrier_eV": "The substrate's conduction edge less the Fermi level.", "hole_barrier_eV": "The Fermi level less the substrate's valence edge.", "work_of_separation_J_per_m2": "The energy to part the interface into two relaxed slabs, with the film still strained.", "shortest_distance_across_A": "The shortest distance between an atom of the substrate and one of the film.", "interface_dipole_eV": "How far joining raises the film's levels against the substrate's, from where a common vacuum level puts them.", "standard_errors": "Rough allowances for tied endings, a field in a slab, charge in r²SCAN's bands or a semimetal's gap on the k-mesh. They aren't statistical, and leave out the method's own error."}, "search": ["the learned potential PET-MAD, with D3's dispersion, relaxed 32 placings of 2 pairs of endings, and has a work of separation of 3.23 J/m² for this one", "Li₃N ends, before relaxing and in one cell of its face, in Li, LiN at 1.0 Å, Li at 2.1 Å", "FePd ends, before relaxing and in one cell of its face, in Fe, Pd at 1.3 Å, Fe at 2.7 Å", "FePd's (100) is (110) on the fcc-like axes that are often used for it", "the potential has no spin, and was given Cr in place of Fe", "in the search, magnetic FePd kept its bulk's structure throughout"], "other_endings": [], "bonding": "shortest distance across 1.90 Å (Fe–N, the film's atom first); contacts within 1.17 times their covalent radii and 0.7 Å of both atoms' shortest: Fe–N 7.2 per nm² at 1.90–2.03 Å, Pd–Li 9.6 per nm² at 2.36–2.65 Å, Fe–Li 24.0 per nm² at 2.44–2.83 Å", "magnetism": ["bulk FePd is ferromagnetic, with 3.2 µB on Fe and 3.5 µB for each formula unit, which came lowest from 6 collinear starts in VASP's r²SCAN before it was relaxed, by 87 meV for each magnetic atom; longer and non-collinear orders weren't tried, and the real crystal's may differ", "in our DFT code's spheres, which differ from VASP's, its magnetic atoms nearest the interface have 2.8 to 3.2 µB on Fe, against 3.3 µB on Fe at the bare face; inside the slab they have 3.3 µB on Fe", "with spins started as in the bulk, the joined cell has 69.7 µB, and its parts 71.1"], "moments_of_the_structures_atoms_bohr_magnetons": [0.0, 0.0, -0.0, 0.0, 0.0, -0.0, -0.0, -0.0, -0.0, -0.0, -0.0, -0.0, -0.0, -0.0, -0.0, -0.0, -0.0, -0.0, -0.0, -0.0, -0.0, -0.0, 0.0, -0.0, -0.0, -0.0, 0.0, 0.0, -0.01, -0.0, 0.1, -0.02, 0.0, 0.0, -0.0, 0.0, 0.0, -0.0, -0.0, -0.0, -0.0, -0.0, -0.0, -0.0, -0.0, -0.0, 0.0, -0.0, -0.0, -0.0, -0.0, -0.0, -0.0, -0.0, 0.0, 0.0, -0.0, -0.0, 0.01, 0.0, 0.0, -0.01, 0.09, -0.02, 0.0, 0.0, -0.0, 0.0, 0.0, -0.0, -0.0, -0.0, -0.0, -0.0, -0.0, -0.0, -0.0, -0.0, 0.0, -0.0, -0.0, -0.0, -0.0, -0.0, -0.0, -0.0, 0.0, -0.0, -0.0, -0.0, 0.02, -0.0, 0.0, 0.0, 0.08, -0.02, 0.34, 3.37, 0.37, 3.24, 0.36, 3.26, 0.36, 3.2, 0.39, 3.16, 0.34, 3.37, 0.37, 3.24, 0.37, 3.28, 0.35, 3.19, 0.36, 2.98, 0.34, 3.36, 0.36, 3.24, 0.36, 3.27, 0.35, 3.22, 0.38, 3.03, 0.34, 3.37, 0.37, 3.24, 0.36, 3.27, 0.36, 3.17, 0.41, 2.85], "structure": {"cell_A": [[0.0, 3.853, 0.0], [-10.832, 0.0, 0.0], [0.0, 0.0, 50.4]], "symbols": "Li Li N Li Li Li N Li Li Li N Li Li Li N Li Li Li N Li Li Li N Li Li Li N Li Li Li N Li Li Li N Li Li Li N Li Li Li N Li Li Li N Li Li Li N Li Li Li N Li Li Li N Li Li Li N Li Li Li N Li Li Li N Li Li Li N Li Li Li N Li Li Li N Li Li Li N Li Li Li N Li Li Li N Li Pd Fe Pd Fe Pd Fe Pd Fe Pd Fe Pd Fe Pd Fe Pd Fe Pd Fe Pd Fe Pd Fe Pd Fe Pd Fe Pd Fe Pd Fe Pd Fe Pd Fe Pd Fe Pd Fe Pd Fe", "substrate_atoms": 96, "positions_from_the_learned_potential_A": [[-7.22, 1.92, 7.1], [-5.41, 3.85, 8.1], [-5.42, 1.92, 8.15], [-3.61, 1.92, 9.19], [-5.42, 1.93, 10.21], [-7.22, 0.0, 11.25], [-7.22, 1.93, 11.25], [-5.42, 1.93, 12.27], [-7.22, 1.93, 13.32], [-5.42, 0.0, 14.36], [-5.42, 1.93, 14.36], [-3.61, 1.93, 15.4], [-5.42, 1.93, 16.44], [-7.22, 0.0, 17.49], [-7.22, 1.93, 17.49], [-5.42, 1.93, 18.53], [-7.22, 1.93, 19.57], [-5.42, 0.0, 20.61], [-5.42, 1.93, 20.61], [-3.61, 1.93, 21.65], [-5.42, 1.93, 22.7], [-7.22, 0.0, 23.74], [-7.22, 1.93, 23.74], [-5.42, 1.93, 24.78], [-7.22, 1.93, 25.82], [-5.34, 0.14, 26.76], [-5.43, 2.07, 26.88], [-3.7, 1.92, 27.9], [-5.5, 2.16, 28.93], [-8.02, 0.94, 28.4], [-7.25, 2.26, 29.87], [-6.91, 0.31, 30.3], [-3.61, 1.92, 7.1], [-1.8, 3.85, 8.1], [-1.81, 1.92, 8.15], [-0.0, 1.92, 9.19], [-1.81, 1.93, 10.21], [-3.61, 0.0, 11.25], [-3.61, 1.93, 11.25], [-1.81, 1.93, 12.27], [-3.61, 1.93, 13.32], [-1.81, 0.0, 14.36], [-1.81, 1.93, 14.36], [-0.0, 1.93, 15.4], [-1.81, 1.93, 16.44], [-3.61, 0.0, 17.49], [-3.61, 1.93, 17.49], [-1.81, 1.93, 18.53], [-3.61, 1.93, 19.57], [-1.81, 0.0, 20.61], [-1.81, 1.93, 20.61], [-0.0, 1.93, 21.65], [-1.81, 1.93, 22.7], [-3.61, 0.0, 23.74], [-3.61, 1.93, 23.74], [-1.81, 1.93, 24.78], [-3.61, 1.93, 25.82], [-2.01, 0.05, 26.69], [-1.76, 1.96, 26.99], [-0.04, 2.83, 27.68], [-2.01, 2.47, 28.97], [-4.12, 0.32, 30.14], [-3.86, 2.25, 29.96], [-1.46, 0.29, 30.42], [-10.83, 1.92, 7.1], [-9.02, 3.85, 8.1], [-9.03, 1.92, 8.15], [-7.22, 1.92, 9.19], [-9.03, 1.93, 10.21], [-10.83, 0.0, 11.25], [-0.0, 1.93, 11.25], [-9.03, 1.93, 12.27], [-10.83, 1.93, 13.32], [-9.03, 0.0, 14.36], [-9.03, 1.93, 14.36], [-7.22, 1.93, 15.4], [-9.03, 1.93, 16.44], [-10.83, 0.0, 17.49], [-10.83, 1.93, 17.49], [-9.03, 1.93, 18.53], [-10.83, 1.93, 19.57], [-9.03, 0.0, 20.61], [-9.03, 1.93, 20.61], [-7.22, 1.93, 21.65], [-9.03, 1.93, 22.7], [-10.83, 0.0, 23.74], [-10.83, 1.93, 23.74], [-9.03, 1.93, 24.78], [-10.83, 1.93, 25.82], [-9.06, 0.1, 26.49], [-9.01, 2.06, 27.0], [-7.12, 2.65, 27.76], [-9.18, 2.52, 29.06], [-0.37, 1.03, 28.53], [-0.19, 2.87, 29.65], [-9.8, 0.33, 30.41], [-6.91, 0.34, 43.3], [-5.56, 2.27, 41.98], [-6.91, 0.34, 40.66], [-5.56, 2.27, 39.34], [-6.91, 0.34, 38.02], [-5.56, 2.27, 36.7], [-6.91, 0.34, 35.38], [-5.56, 2.27, 34.05], [-6.91, 0.34, 32.73], [-5.56, 2.27, 31.41], [-9.62, 0.34, 43.3], [-8.26, 2.27, 41.98], [-9.62, 0.34, 40.66], [-8.26, 2.27, 39.34], [-9.62, 0.34, 38.02], [-8.26, 2.27, 36.7], [-9.62, 0.34, 35.38], [-8.26, 2.27, 34.05], [-9.62, 0.34, 32.73], [-8.26, 2.27, 31.41], [-1.49, 0.34, 43.3], [-0.14, 2.27, 41.98], [-1.49, 0.34, 40.66], [-0.14, 2.27, 39.34], [-1.49, 0.34, 38.02], [-0.14, 2.27, 36.7], [-1.49, 0.34, 35.38], [-0.14, 2.27, 34.05], [-1.49, 0.34, 32.73], [-0.14, 2.27, 31.41], [-4.2, 0.34, 43.3], [-2.85, 2.27, 41.98], [-4.2, 0.34, 40.66], [-2.85, 2.27, 39.34], [-4.2, 0.34, 38.02], [-2.85, 2.27, 36.7], [-4.2, 0.34, 35.38], [-2.85, 2.27, 34.05], [-4.2, 0.34, 32.73], [-2.85, 2.27, 31.41]], "relaxed_positions_A": [[-7.22, 1.92, 7.1], [-5.41, 3.85, 8.1], [-5.42, 1.92, 8.15], [-3.61, 1.92, 9.19], [-5.42, 1.93, 10.21], [-7.22, 0.0, 11.25], [-7.22, 1.93, 11.25], [-5.42, 1.93, 12.27], [-7.22, 1.93, 13.32], [-5.42, 0.0, 14.36], [-5.42, 1.93, 14.36], [-3.61, 1.93, 15.4], [-5.42, 1.93, 16.44], [-7.22, 0.0, 17.49], [-7.22, 1.93, 17.49], [-5.42, 1.93, 18.53], [-7.22, 1.93, 19.57], [-5.42, 0.0, 20.61], [-5.42, 1.93, 20.61], [-3.61, 1.93, 21.65], [-5.42, 1.93, 22.7], [-7.22, 0.0, 23.74], [-7.22, 1.93, 23.74], [-5.42, 1.93, 24.78], [-7.22, 1.93, 25.82], [-5.37, 0.16, 26.89], [-5.39, 2.08, 26.84], [-3.7, 1.96, 27.95], [-5.51, 2.23, 29.14], [-8.05, 0.87, 28.44], [-7.47, 2.35, 29.76], [-6.91, 0.37, 30.38], [-3.61, 1.92, 7.1], [-1.8, 3.85, 8.1], [-1.81, 1.92, 8.15], [-0.0, 1.92, 9.19], [-1.81, 1.93, 10.21], [-3.61, 0.0, 11.25], [-3.61, 1.93, 11.25], [-1.81, 1.93, 12.27], [-3.61, 1.93, 13.32], [-1.81, 0.0, 14.36], [-1.81, 1.93, 14.36], [0.0, 1.93, 15.4], [-1.81, 1.93, 16.44], [-3.61, 0.0, 17.49], [-3.61, 1.93, 17.49], [-1.81, 1.93, 18.53], [-3.61, 1.93, 19.57], [-1.81, 0.0, 20.61], [-1.81, 1.93, 20.61], [0.0, 1.93, 21.65], [-1.81, 1.93, 22.7], [-3.61, 0.0, 23.74], [-3.61, 1.93, 23.74], [-1.81, 1.93, 24.78], [-3.61, 1.93, 25.82], [-2.03, 0.07, 26.74], [-1.79, 1.99, 26.93], [-0.07, 2.8, 27.65], [-2.0, 2.57, 29.03], [-4.08, 0.36, 30.29], [-3.68, 2.28, 29.99], [-1.61, 0.39, 30.55], [-10.83, 1.92, 7.1], [-9.02, 3.85, 8.1], [-9.03, 1.92, 8.15], [-7.22, 1.92, 9.19], [-9.03, 1.93, 10.21], [-10.83, 0.0, 11.25], [-0.0, 1.93, 11.25], [-9.03, 1.93, 12.27], [-10.83, 1.93, 13.32], [-9.03, 0.0, 14.36], [-9.03, 1.93, 14.36], [-7.22, 1.93, 15.4], [-9.03, 1.93, 16.44], [-10.83, 0.0, 17.49], [-10.83, 1.93, 17.49], [-9.03, 1.93, 18.53], [-10.83, 1.93, 19.57], [-9.03, 0.0, 20.61], [-9.03, 1.93, 20.61], [-7.22, 1.93, 21.65], [-9.03, 1.93, 22.7], [-10.83, 0.0, 23.74], [-10.83, 1.93, 23.74], [-9.03, 1.93, 24.78], [-10.83, 1.93, 25.82], [-9.06, 0.1, 26.5], [-9.03, 2.05, 26.92], [-7.12, 2.57, 27.77], [-9.24, 2.58, 29.06], [-0.39, 1.01, 28.64], [-0.2, 3.07, 29.62], [-9.72, 0.44, 30.53], [-6.83, 0.45, 43.52], [-5.48, 2.37, 42.2], [-6.83, 0.45, 40.88], [-5.48, 2.37, 39.56], [-6.83, 0.45, 38.23], [-5.48, 2.37, 36.91], [-6.83, 0.45, 35.58], [-5.48, 2.36, 34.27], [-6.83, 0.43, 32.89], [-5.43, 2.34, 31.76], [-9.54, 0.45, 43.52], [-8.18, 2.37, 42.2], [-9.54, 0.45, 40.88], [-8.18, 2.37, 39.56], [-9.54, 0.45, 38.23], [-8.18, 2.37, 36.91], [-9.54, 0.44, 35.58], [-8.18, 2.38, 34.24], [-9.53, 0.47, 32.89], [-8.09, 2.34, 31.62], [-1.41, 0.45, 43.52], [-0.06, 2.37, 42.2], [-1.41, 0.45, 40.88], [-0.06, 2.37, 39.56], [-1.41, 0.45, 38.23], [-0.06, 2.37, 36.91], [-1.41, 0.44, 35.59], [-0.05, 2.38, 34.22], [-1.4, 0.48, 32.92], [-0.15, 2.47, 31.56], [-4.12, 0.45, 43.52], [-2.77, 2.37, 42.2], [-4.12, 0.45, 40.88], [-2.77, 2.37, 39.56], [-4.12, 0.45, 38.23], [-2.77, 2.37, 36.91], [-4.12, 0.45, 35.6], [-2.76, 2.37, 34.3], [-4.11, 0.41, 32.94], [-2.92, 2.33, 31.72]], "largest_force_eV_per_A": 0.045}, "notes_on_the_results": {"warnings": ["The Fermi level has reached r²SCAN's own conduction band, whose carriers hold it back, so the barriers are less sure. The edges are read just behind the relaxed atoms.", "A negative barrier's size isn't reliable, since the edges were corrected after the charge had settled, and the k-mesh misses the band's extremum. It means that there is little or no barrier, and that the other is about the gap.", "The joined cell has rearranged, moving an atom of Li in Li₃N by 2.8 Å, and another search could end elsewhere."]}, "run_times": ["structure search with the learned potential PET-MAD and D3 (136 atoms): 332 s on 16 vCPUs (Intel Xeon).", "r²SCAN+rVV10 potentials and edges of a bulk crystal in our DFT code (4 atoms): 4 s on 16 vCPUs (AMD EPYC).", "HSE06 band edges of a bulk crystal in our DFT code (4 atoms): 6 s on 16 vCPUs (AMD EPYC).", "r²SCAN+rVV10 relaxation of a slab in our DFT code, 3 runs (40 to 136 atoms): 26 to 2,221 s each on 16 vCPUs (AMD EPYC).", "r²SCAN+rVV10 single point of a slab in our DFT code (136 atoms): 376 s on 60 vCPUs (AMD EPYC).", "r²SCAN+rVV10 single point of a slab in our DFT code, 2 runs (40 to 96 atoms): 33 to 51 s each on 16 vCPUs (AMD EPYC)."]}